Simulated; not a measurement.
{"formula": "V2Au3Sb4", "space_group": "P6_3/mmc", "property": "orbital make-up of the electronic states", "method": {"name": "r²SCAN, with Löwdin's projections of the states", "program": "our DFT code", "known_error": "In our tests on 61 crystals, our DFT code and VASP agreed within 0.05 eV on a centre and 1 point on a share nine times in ten, but another choice of orbitals often changes a share by 10 to 60% of itself, and typically moves a centre by 0.1 eV, or by 0.3 for an early metal's d and 0.7 for a metal's p."}, "notes": ["Our DFT code projects the states on free atoms' orbitals, made orthogonal by Löwdin's method, and our own script averages over energy, so counts and shares are approximate.", "A shell's centre is the mean energy of the middle 80% of its filled states, over all its element's atoms, and its marks are the means around their 10% and 90% points. Its count includes its share of the bonds, so a formally empty shell has one too.", "Energies are from the Fermi level, and states are counted down to −12 eV, or −17 for V 3d, Sb 5s and Sb 5p. A shell may have gaps between its marks, so its centre is a mean and needn't be a level. Weight in a distant band can pull a mark far out, and the centre too.", "Densities of states are of both spins, and are converged to about 5%, except beside narrow peaks and in dips. Those at the Fermi level are averaged over about 0.1 eV, so beside a steep edge they take in its tail.", "The rest of the states lies in shells that aren't named, such as most elements' outer s, or in no orbital, as between the atoms. Most metals' empty p shells aren't projected on, so their neighbours' counts and shares take in part of that weight.", "These states are calculated without spin–orbit coupling, which would split Au 5d and Sb 5p.", "The remaining notes are on the crystal's structure and ground state.", "r²SCAN can give a metal moments that are too large, or that the real one lacks, and can choose the wrong order."], "caution": "The crystal's structure or ground state is in some doubt; see the notes after the results.", "structure": {"cell": {"a": 8.891, "c": 5.574}, "sites": [["V", "2a", 0, 0, 0], ["V", "2c", "1/3", "2/3", 0.25], ["Au", "6g", 0.5, 0, 0], ["Sb", "2d", "1/3", "2/3", 0.75], ["Sb", "6h", 0.1529, 0.3058, 0.25]], "relaxed_in": "r²SCAN", "starting_structure": "a guess, made by putting other elements into another crystal's structure, and relaxing or resizing it with learned potentials"}, "values": {"filled_shells": {"V 3d": {"electrons_per_atom": 4.1, "centre_eV": -1.62, "lower_mark_eV": -4.7, "upper_mark_eV": -0.4}, "Au 5d": {"electrons_per_atom": 9.7, "centre_eV": -5.04, "lower_mark_eV": -6.5, "upper_mark_eV": -3.1}, "Sb 5s": {"electrons_per_atom": 1.7, "centre_eV": -9.79, "lower_mark_eV": -11.3, "upper_mark_eV": -4.4}, "Sb 5p": {"electrons_per_atom": 3.5, "centre_eV": -3.55, "lower_mark_eV": -6.6, "upper_mark_eV": -0.9}}, "states_at_the_fermi_level_per_eV_per_atom": 0.38, "mean_states_per_eV_per_atom_in_ranges_from_the_fermi_level": {"−1.5 to 0 eV": 0.65, "−0.3 to 0 eV": 0.35, "0 to 0.3 eV": 0.4, "0 to 1.5 eV": 0.56}, "shares_at_the_fermi_level_percent": {"V 3d": 47, "Sb 5p": 34, "Au 5d": 9, "Sb 5s": 2, "the rest": 8}, "states_at_the_fermi_level_per_eV_per_atom_of_its_element": {"V 3d": 0.79, "Au 5d": 0.1, "Sb 5s": 0.019, "Sb 5p": 0.28}}, "ground_state": {"method": "r²SCAN", "program": "our DFT code", "energy_above_hull_meV_per_atom": 62, "magnetic_order": "ferrimagnetic"}, "notes_on_the_results": {"notes": ["Within 1.5 eV of the Fermi level the density of states, per eV and atom and averaged over about 0.1 eV, is highest (0.93) at −1.30 eV. Within 1.5 eV of the Fermi level it is lowest (0.35) at −0.20 eV.", "The remaining notes are on the crystal's structure and ground state.", "In its magnetic order, a distortion shifts atoms by up to 0.03 Å, which is averaged out in the structure that is given."]}, "run_times": {"this_property": ["Our DFT code, r²SCAN single point with density of states (36 atoms, 100 k-points, 486-point k-mesh for the density of states, spin-polarised): 11 min on 16 vCPUs (Intel Xeon)."]}}